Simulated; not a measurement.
{"material": "Fd-3m ZnGa₂O₄(110) on P-4m2 AlInAs₂(112) [zincblende (110)]", "family": "junctions of semiconductors and insulators", "design": {"substrate": "AlInAs2", "film": "ZnGa2O4", "fit": 1}, "method": "One abrupt interface between two stoichiometric slabs in vacuum, at 0 K, with the film strained to the substrate. Indices are on the axes of each space group's standard setting. Each crystal was relaxed beforehand in r²SCAN+rVV10 in VASP. The learned potential PET-MAD ranked its faces and endings, and with D3 chose the arrangement, and but for magnetic metals and some other magnets set the film's thinning and inner displacements and each slab's far face, which DFT holds as they are. r²SCAN+rVV10 in our DFT code (PAW, 480 eV, dipole correction) relaxed up to 6 Å on each side of the interface, and the same atoms of each slab alone, for up to three pairs of endings. The values are those of the pair with the highest work of separation less the cost of its two cuts, which is the potential's less what the bare slabs gain in DFT. Band edges are those of the unstrained bulk crystals in HSE06, plus any spin–orbit shift from r²SCAN in VASP, lined up by the atoms' potentials in each slab's middle, and followed to the interface along any field there.", "check_against_measurements": {"summary": "The valence offsets were compared with published measurements on 103 pairs, whatever face was measured, and the conduction offsets on 40, many of them derived from measured gaps. They were 0.91 and 0.93 eV off (root mean square). Half of the valence offsets were within 0.38 eV, but 19 missed by over 1 eV, and the worst by 3.9 eV. Sorted afterwards, those with a face that is said to be made neutral by a partly filled plane, or with a warning of a field, did no better than predicting no change, and those with a gap of over 6 eV were about 1.2 eV off. The work and the dipole are unchecked. About a fifth of the library was added after this comparison: most of its magnets, ordered alloys and semimetals, every crystal of over 24 atoms, and those with Pr, Nd or a noble gas.", "properties": {"valence offset": {"bar": "missed, with a mean error in a change of 0.92 eV, against a bar of 0.35 and 1.76 for predicting no change", "least_change_taken_as_resolved": "0.95 eV"}, "conduction offset": {"bar": "missed, with a mean error in a change of 0.70 eV, against a bar of 0.35 and 1.42 for predicting no change", "least_change_taken_as_resolved": "0.95 eV"}}}, "known_limit": "Our DFT code often warns that a k-mesh, which is shifted off Γ, lacks the crystal's symmetry. For 107 bulk crystals with that warning, the HSE06 gaps were within 0.1 eV of VASP's. Its effect on the slabs is untested.", "warnings": ["AlInAs₂ is a small ordered cell, which stands for a crystal whose mixed atoms are usually disordered. Its gap and band edges may differ from a random one's by a few tenths of an eV.", "Nothing tests how far the two crystals would react in time, or whether this interface could be grown. Other faces, endings or oxygen contents can give very different values."], "caution": "Some of these results are doubtful; see the notes after them.", "substrate": {"formula": "AlInAs2", "space_group": "P-4m2", "lattice_lengths_A": [4.14, 4.14, 5.898], "face": "(112)", "cells_in_the_ending": 1, "outer_planes_before_relaxing": "AlInAs₂, AlInAs₂ at 2.2 Å", "on_the_relaxed_bare_face": "each element's outermost atom lies at a depth of 0.0 Å for As, 0.7 Å for In and 0.8 Å for Al", "hse06_gap_eV": 1.4, "r2scan_rvv10_gap_without_spin_orbit_coupling_eV": 1.22, "spin_orbit_coupling_included": true, "bare_ionisation_energy_eV": 5.35, "bare_electron_affinity_eV": 3.95}, "film": {"formula": "ZnGa2O4", "space_group": "Fd-3m", "lattice_lengths_A": [8.322, 8.322, 8.322], "face": "(110)", "cells_in_the_ending": 1, "outer_planes_before_relaxing": "GaO₂, Zn₂Ga₂O₄ at 1.6 Å, Ga₂O₄ at 3.1 Å (the cut goes through a plane of Ga₂O₄, and leaves it partly filled, with GaO₂)", "on_the_relaxed_bare_face": "each element's outermost atom lies at a depth of 0.0 Å for O, 0.4 Å for Ga and 1.4 Å for Zn", "note": "The lattice lengths are the unstrained crystal's, and the bare levels the strained film's.", "hse06_gap_eV": 4.42, "r2scan_rvv10_gap_without_spin_orbit_coupling_eV": 3.2, "spin_orbit_coupling_included": true, "bare_ionisation_energy_eV": 8.62, "bare_electron_affinity_eV": 4.2}, "fit": "1 cell of ZnGa₂O₄(110) on 1 of AlInAs₂(112), with [1-10] along [1-10], in 48.7 Å² and 142 atoms; the film is strained by −0.1% and −0.5% in the plane and +0.3% along its normal", "values": {"valence_offset_eV": -3.06, "conduction_offset_eV": -0.04, "work_of_separation_J_per_m2": 1.37, "shortest_distance_across_A": 1.8, "interface_dipole_eV": 0.21, "alignment": "between types I and II, as the two conduction edges are nearly level"}, "standard_errors": {}, "definitions": {"valence_offset_eV": "The film's valence edge less the substrate's.", "conduction_offset_eV": "The film's conduction edge less the substrate's.", "work_of_separation_J_per_m2": "The energy to part the interface into two relaxed slabs, with the film still strained.", "shortest_distance_across_A": "The shortest distance between an atom of the substrate and one of the film.", "interface_dipole_eV": "How far joining raises the film's levels against the substrate's, from where a common vacuum level puts them."}, "search": ["the learned potential PET-MAD, with D3's dispersion, relaxed 32 placings, and has a work of separation of 1.36 J/m² for this one", "AlInAs₂ ends, before relaxing and in one cell of its face, in AlInAs₂, AlInAs₂ at 2.2 Å", "ZnGa₂O₄ ends, before relaxing and in one cell of its face, in GaO₂, Zn₂Ga₂O₄ at 1.6 Å, Ga₂O₄ at 3.1 Å (the cut goes through a plane of Ga₂O₄, and leaves it partly filled, with GaO₂)", "AlInAs₂'s indices are on its ordered cell's axes, and its (112) is the (110) face of its parent zincblende"], "other_endings": [], "bonding": "shortest distance across 1.80 Å (O–Al, the film's atom first); contacts within 1.17 times their covalent radii and 0.7 Å of both atoms' shortest: O–Al 2.1 per nm² at 1.80 Å, O–In 2.1 per nm² at 2.26 Å, Ga–As 2.1 per nm² at 2.69 Å, Zn–As 2.1 per nm² at 2.79 Å", "structure": {"cell_A": [[5.855, 0.0, 0.0], [0.0, 8.311, 0.0], [0.0, 0.0, 57.6]], "symbols": "As In Al As As In Al As As In Al As As In Al As As In Al As As In Al As As In Al As As In Al As As In Al As As In Al As As In Al As O Ga O Zn Zn Ga Ga O O O O O O Ga Ga O O Zn Zn Ga Ga O O O O O O Ga Ga O O Zn Zn Ga Ga O O O O O O Ga Ga O O Zn Zn Ga Ga O O O O O O Ga Ga O O Zn Zn Ga Ga O O O O O O Ga Ga O O Zn Zn Ga Ga O O O O O O Ga Ga O O Zn Zn Ga Ga O O O O O Ga O", "substrate_atoms": 44, "positions_from_the_learned_potential_A": [[4.31, 1.82, 7.1], [5.43, 4.05, 7.86], [5.42, 8.14, 7.9], [4.11, 6.2, 7.27], [1.46, 8.08, 9.42], [2.95, 1.93, 9.38], [2.93, 6.1, 9.43], [1.48, 4.1, 9.62], [4.37, 6.02, 11.46], [5.83, 8.2, 11.6], [5.84, 4.03, 11.59], [4.35, 2.05, 11.63], [1.46, 3.96, 13.56], [2.93, 6.12, 13.65], [2.93, 1.97, 13.65], [1.46, 8.29, 13.74], [4.39, 1.9, 15.64], [5.85, 4.06, 15.72], [0.0, 8.22, 15.72], [4.39, 6.23, 15.81], [1.46, 8.14, 17.71], [2.93, 2.0, 17.8], [2.93, 6.16, 17.8], [1.46, 4.17, 17.89], [4.39, 6.08, 19.79], [0.0, 8.25, 19.88], [5.85, 4.09, 19.88], [4.39, 2.11, 19.97], [1.46, 4.02, 21.87], [2.93, 6.19, 21.96], [2.93, 2.03, 21.96], [1.46, 0.04, 22.05], [4.38, 1.94, 23.95], [5.84, 4.12, 24.04], [0.01, 8.28, 24.04], [4.39, 6.3, 24.11], [1.49, 8.19, 26.0], [2.93, 2.09, 26.16], [2.96, 6.18, 26.14], [1.45, 4.24, 26.18], [4.06, 6.04, 28.29], [5.55, 8.08, 27.9], [5.72, 4.25, 28.1], [4.33, 2.18, 28.4], [0.9, 3.73, 50.5], [0.9, 2.05, 50.07], [0.9, 0.16, 50.12], [0.9, 5.04, 49.11], [3.83, 2.82, 48.49], [5.42, 8.1, 48.71], [2.24, 8.1, 48.71], [2.29, 1.79, 48.74], [2.41, 6.27, 48.79], [5.37, 1.79, 48.74], [5.25, 6.27, 48.78], [0.9, 0.04, 47.34], [3.83, 8.14, 47.59], [3.83, 6.09, 47.52], [0.9, 1.99, 47.25], [0.9, 3.93, 47.22], [3.83, 4.17, 47.21], [3.83, 0.89, 45.88], [0.9, 7.1, 45.81], [2.35, 4.1, 45.87], [5.31, 4.1, 45.87], [5.13, 6.05, 45.88], [5.4, 2.09, 45.85], [2.52, 6.05, 45.88], [2.26, 2.09, 45.85], [3.83, 4.16, 44.53], [0.9, 3.97, 44.53], [0.9, 1.99, 44.4], [3.83, 6.14, 44.4], [3.83, 8.12, 44.27], [0.9, 0.01, 44.27], [0.9, 5.1, 42.93], [3.83, 3.03, 42.92], [5.29, 8.22, 42.92], [2.36, 8.22, 42.92], [2.23, 1.89, 42.93], [2.49, 6.24, 42.92], [5.42, 1.89, 42.93], [5.16, 6.24, 42.92], [0.9, 0.01, 41.58], [3.83, 8.12, 41.58], [3.83, 6.14, 41.45], [0.9, 1.99, 41.45], [0.9, 3.97, 41.32], [3.83, 4.16, 41.32], [3.83, 0.94, 39.97], [0.9, 7.19, 39.97], [2.36, 4.07, 39.97], [5.29, 4.06, 39.97], [5.16, 6.04, 39.97], [5.42, 2.08, 39.97], [2.49, 6.04, 39.97], [2.23, 2.09, 39.97], [3.83, 4.16, 38.63], [0.9, 3.97, 38.63], [0.9, 1.99, 38.5], [3.83, 6.14, 38.5], [3.83, 8.12, 38.37], [0.9, 0.01, 38.37], [0.9, 5.1, 37.02], [3.83, 3.03, 37.02], [5.29, 8.22, 37.02], [2.36, 8.22, 37.02], [2.23, 1.89, 37.02], [2.49, 6.24, 37.02], [5.42, 1.89, 37.02], [5.16, 6.24, 37.02], [0.9, 0.01, 35.68], [3.83, 8.12, 35.68], [3.83, 6.14, 35.55], [0.9, 1.99, 35.55], [0.9, 3.97, 35.42], [3.83, 4.16, 35.42], [3.83, 0.94, 34.11], [0.9, 7.09, 34.17], [2.36, 4.08, 34.09], [5.29, 4.08, 34.08], [5.12, 6.03, 34.06], [5.41, 2.1, 34.11], [2.52, 6.03, 34.05], [2.25, 2.1, 34.09], [3.81, 4.12, 32.65], [0.9, 3.96, 32.73], [0.9, 2.01, 32.7], [3.81, 6.07, 32.48], [3.79, 8.2, 32.39], [0.91, 0.04, 32.62], [0.9, 5.14, 31.12], [3.78, 2.91, 31.13], [5.37, 8.14, 31.34], [2.24, 8.14, 31.25], [2.19, 1.83, 31.12], [2.42, 6.32, 31.19], [5.38, 1.84, 31.29], [5.23, 6.31, 31.24], [0.82, 0.11, 29.83], [0.74, 2.08, 29.85], [0.85, 3.91, 29.56]], "relaxed_positions_A": [[4.31, 1.82, 7.1], [5.43, 4.05, 7.86], [5.42, 8.14, 7.9], [4.11, 6.2, 7.27], [1.46, 8.08, 9.42], [2.95, 1.93, 9.38], [2.93, 6.1, 9.43], [1.48, 4.1, 9.62], [4.37, 6.02, 11.46], [5.83, 8.2, 11.6], [5.84, 4.03, 11.59], [4.35, 2.05, 11.63], [1.46, 3.96, 13.56], [2.93, 6.12, 13.65], [2.93, 1.97, 13.65], [1.46, 8.29, 13.74], [4.39, 1.9, 15.64], [5.85, 4.06, 15.72], [0.0, 8.22, 15.72], [4.39, 6.23, 15.81], [1.46, 8.14, 17.71], [2.93, 2.0, 17.8], [2.93, 6.16, 17.8], [1.46, 4.17, 17.89], [4.39, 6.08, 19.79], [0.0, 8.25, 19.88], [5.85, 4.09, 19.88], [4.39, 2.11, 19.97], [1.46, 4.02, 21.87], [2.93, 6.19, 21.96], [2.93, 2.03, 21.96], [1.46, 0.04, 22.05], [4.37, 1.94, 23.97], [5.84, 4.11, 24.02], [0.01, 8.27, 24.03], [4.39, 6.29, 24.12], [1.48, 8.18, 26.02], [2.89, 2.08, 26.14], [2.97, 6.17, 26.15], [1.43, 4.25, 26.18], [4.04, 6.03, 28.34], [5.56, 8.05, 27.92], [5.73, 4.27, 28.1], [4.33, 2.19, 28.41], [0.91, 3.73, 50.5], [0.91, 2.04, 50.07], [0.91, 0.15, 50.12], [0.91, 5.04, 49.11], [3.84, 2.82, 48.49], [5.43, 8.09, 48.71], [2.24, 8.09, 48.71], [2.3, 1.79, 48.74], [2.42, 6.26, 48.78], [5.37, 1.79, 48.74], [5.25, 6.26, 48.78], [0.91, 0.03, 47.34], [3.84, 8.14, 47.59], [3.83, 6.08, 47.52], [0.91, 1.99, 47.25], [0.91, 3.93, 47.22], [3.83, 4.16, 47.21], [3.83, 0.89, 45.88], [0.91, 7.09, 45.81], [2.36, 4.1, 45.87], [5.31, 4.1, 45.87], [5.14, 6.04, 45.88], [5.4, 2.08, 45.85], [2.53, 6.04, 45.88], [2.27, 2.08, 45.85], [3.83, 4.16, 44.53], [0.91, 3.96, 44.53], [0.91, 1.98, 44.4], [3.83, 6.14, 44.4], [3.83, 8.12, 44.27], [0.91, 0.0, 44.27], [0.91, 5.09, 42.92], [3.83, 3.03, 42.92], [5.3, 8.22, 42.92], [2.37, 8.21, 42.92], [2.24, 1.88, 42.92], [2.5, 6.23, 42.92], [5.43, 1.88, 42.92], [5.17, 6.24, 42.92], [0.91, 0.0, 41.58], [3.83, 8.12, 41.58], [3.83, 6.14, 41.45], [0.91, 1.98, 41.45], [0.91, 3.96, 41.32], [3.83, 4.16, 41.32], [3.83, 0.94, 39.97], [0.91, 7.18, 39.97], [2.37, 4.06, 39.97], [5.3, 4.06, 39.97], [5.17, 6.04, 39.97], [5.43, 2.08, 39.97], [2.5, 6.04, 39.97], [2.24, 2.08, 39.97], [3.83, 4.16, 38.63], [0.91, 3.96, 38.63], [0.91, 1.98, 38.5], [3.83, 6.14, 38.5], [3.83, 8.12, 38.37], [0.91, 0.0, 38.36], [0.91, 5.09, 37.02], [3.83, 3.03, 37.02], [5.3, 8.22, 37.02], [2.37, 8.21, 37.02], [2.24, 1.88, 37.02], [2.5, 6.23, 37.02], [5.43, 1.88, 37.02], [5.17, 6.24, 37.02], [0.91, 0.0, 35.68], [3.83, 8.12, 35.68], [3.83, 6.14, 35.55], [0.91, 1.98, 35.55], [0.91, 3.96, 35.41], [3.83, 4.16, 35.41], [3.84, 0.93, 34.08], [0.9, 7.09, 34.14], [2.37, 4.07, 34.07], [5.29, 4.07, 34.06], [5.13, 6.02, 34.07], [5.42, 2.09, 34.12], [2.53, 6.02, 34.07], [2.26, 2.09, 34.1], [3.82, 4.11, 32.66], [0.91, 3.96, 32.74], [0.91, 2.01, 32.7], [3.81, 6.06, 32.47], [3.8, 8.18, 32.39], [0.92, 0.04, 32.63], [0.92, 5.13, 31.1], [3.79, 2.92, 31.05], [5.38, 8.14, 31.34], [2.25, 8.15, 31.24], [2.18, 1.84, 31.14], [2.42, 6.31, 31.21], [5.39, 1.84, 31.31], [5.25, 6.3, 31.26], [0.83, 0.1, 29.84], [0.74, 2.07, 29.85], [0.87, 3.91, 29.56]], "largest_force_eV_per_A": 0.076}, "notes_on_the_results": {"warnings": ["ZnGa₂O₄'s bare levels, and so the dipole, are those of its partly filled plane, and may be far from a real surface's. So may the line-up, where the crystals hardly bond."]}, "run_times": ["structure search with the learned potential PET-MAD and D3 (142 atoms): 366 s on 16 vCPUs (AMD EPYC).", "r²SCAN+rVV10 potentials and edges of a bulk crystal in our DFT code, 2 runs (4 to 14 atoms): 4 s each on 16 vCPUs (AMD EPYC).", "HSE06 band edges of a bulk crystal in our DFT code, 2 runs (4 to 14 atoms): 7 to 18 s each on 16 vCPUs (AMD EPYC, Intel Xeon).", "r²SCAN+rVV10 relaxation of a slab in our DFT code, 3 runs (44 to 142 atoms): 58 to 1,101 s each on 16 vCPUs (AMD EPYC, Intel Xeon).", "r²SCAN+rVV10 single point of a slab in our DFT code, 3 runs (44 to 142 atoms): 49 to 261 s each on 16 vCPUs (AMD EPYC, Intel Xeon)."]}